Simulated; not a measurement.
{"series": "Pairs of O on a site of C with a defect on a site of C in 4H-SiC, at the charge -1", "what_changes": "the partner", "about": "These values are gathered from the members' own records, and the series may have further members that aren't given here. A pair of members is compared in the methods that have both. The methods disagree on it if two put it in opposite orders, each by more than any stated margin, and it's otherwise too close to tell if one is within that margin. Signs are counted likewise. A percentage is null where the mean size is within the margin. Agreement between methods doesn't show that they're right.", "quantities": [{"quantity": "the relaxation volume with the Fermi level tied to the valence band's edge, in Å³", "methods_and_checks": ["Plane-wave PAW DFT, from supercells' stresses, with each method on its own lattice. Against measurements, and as a share of their mean size, HSE06 missed the volumes of 12 dopants in Si, Ge, GaAs and diamond by 20% on average, the pressure shifts of 16 levels in Si, Ge, GaAs and InP by 19%, and the traceless dipoles of 6 defects in Si and diamond by 26%, with every clear sign right. Most of those levels' shifts are largely the band's own. No other host was checked, and so no oxide or nitride."], "members": [{"member": "B on a site of C", "HSE06": 7.6, "DD-r²SCAN": 7.8, "r²SCAN": 7.9}, {"member": "N on a site of C", "HSE06": 4.7, "DD-r²SCAN": 4.9, "r²SCAN": 5.0}, {"member": "O on a site of C", "HSE06": 2.8, "DD-r²SCAN": 2.9, "r²SCAN": 3.1}], "agreement": {"margin": 0.7, "all methods": {"on_each_member's_sign": {"agree": 3, "disagree": 0}, "on_each_pair's_order": {"agree": 3, "disagree": 0}}, "DD-r²SCAN against HSE06": {"on_each_member's_sign": {"agree": 3, "disagree": 0}, "on_each_pair's_order": {"agree": 3, "disagree": 0}, "mean_difference": 0.167, "mean_absolute_difference_as_percent_of_the_mean_size": 3.3, "mean_absolute_difference_in_changes_between_members_as_percent_of_their_mean_size": 2.1}, "r²SCAN against HSE06": {"on_each_member's_sign": {"agree": 3, "disagree": 0}, "on_each_pair's_order": {"agree": 3, "disagree": 0}, "mean_difference": 0.3, "mean_absolute_difference_as_percent_of_the_mean_size": 6.0, "mean_absolute_difference_in_changes_between_members_as_percent_of_their_mean_size": 0.0}}}]}